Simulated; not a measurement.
{"material": "R3m GeTe(11-20) on C2/c Bi₂Ti₄O₁₁(201)", "family": "junctions of semiconductors and insulators", "design": {"substrate": "Bi2Ti4O11", "film": "GeTe", "fit": 1}, "method": "One abrupt interface between two stoichiometric slabs in vacuum, at 0 K, with the film strained to the substrate. Indices are on the axes of each space group's standard setting. Each crystal was relaxed beforehand in r²SCAN+rVV10 in VASP. The learned potential PET-MAD ranked its faces and endings, and with D3 chose the arrangement, and but for magnetic metals and some other magnets set the film's thinning and inner displacements and each slab's far face, which DFT holds as they are. r²SCAN+rVV10 in our DFT code (PAW, 480 eV, dipole correction) relaxed up to 6 Å on each side of the interface, and the same atoms of each slab alone, for up to three pairs of endings. The values are those of the pair with the highest work of separation less the cost of its two cuts, which is the potential's less what the bare slabs gain in DFT. Band edges are those of the unstrained bulk crystals in HSE06, plus any spin–orbit shift, lined up by the atoms' potentials in each slab's middle, and followed to the interface along any field there. The spin–orbit shifts of Bi₂Ti₄O₁₁ and GeTe are HSE06's own, on that build. They're how far the whole zone's edges move, against the mean potential, when the coupling is turned on.", "check_against_measurements": {"summary": "The valence offsets were compared with published measurements on 103 pairs, whatever face was measured, and the conduction offsets on 40, many of them derived from measured gaps. They were 0.91 and 0.93 eV off (root mean square). Half of the valence offsets were within 0.38 eV, but 19 missed by over 1 eV, and the worst by 3.9 eV. Sorted afterwards, those with a face that is said to be made neutral by a partly filled plane, or with a warning of a field, did no better than predicting no change, and those with a gap of over 6 eV were about 1.2 eV off. The work and the dipole are unchecked. About a fifth of the library was added after this comparison: most of its magnets, ordered alloys and semimetals, every crystal of over 24 atoms, and those with Pr, Nd or a noble gas.", "properties": {"valence offset": {"bar": "missed, with a mean error in a change of 0.92 eV, against a bar of 0.35 and 1.76 for predicting no change", "least_change_taken_as_resolved": "0.95 eV"}, "conduction offset": {"bar": "missed, with a mean error in a change of 0.70 eV, against a bar of 0.35 and 1.42 for predicting no change", "least_change_taken_as_resolved": "0.95 eV"}}}, "known_limit": "Our DFT code often warns that a k-mesh, which is shifted off Γ, lacks the crystal's symmetry. For 107 bulk crystals with that warning, the HSE06 gaps were within 0.1 eV of VASP's. Its effect on the slabs is untested.", "warnings": ["Only those faces of Bi₂Ti₄O₁₁ that have small cells were tried, so it may have one of lower energy.", "Nothing tests how far the two crystals would react in time, or whether this interface could be grown. Other faces, endings or oxygen contents can give very different values."], "caution": "Some of these results are doubtful; see the notes after them.", "substrate": {"formula": "Bi2Ti4O11", "space_group": "C2/c", "lattice_lengths_A": [14.6, 3.801, 14.941], "face": "(201)", "cells_in_the_ending": 1, "outer_planes_before_relaxing": "O, O₂ at 0.5 Å, BiTiO₂ at 1.0 Å, Ti₂O₂ at 1.5 Å", "on_the_relaxed_bare_face": "each element's outermost atom lies at a depth of 0.0 Å for O, 0.8 Å for Bi and 1.2 Å for Ti", "hse06_gap_eV": 3.54, "r2scan_rvv10_gap_without_spin_orbit_coupling_eV": 2.52, "spin_orbit_coupling_included": true, "bare_ionisation_energy_eV": 8.04, "bare_electron_affinity_eV": 4.5}, "film": {"formula": "GeTe", "space_group": "R3m", "lattice_lengths_A": [4.177, 4.177, 10.751], "face": "(11-20)", "cells_in_the_ending": 1, "outer_planes_before_relaxing": "GeTe, GeTe at 2.1 Å", "on_the_relaxed_bare_face": "each element's outermost atom lies at a depth of 0.0 Å for Te and 0.2 Å for Ge", "note": "The lattice lengths are the unstrained crystal's, and the bare levels the strained film's.", "hse06_gap_eV": 0.6, "r2scan_rvv10_gap_without_spin_orbit_coupling_eV": 0.55, "spin_orbit_coupling_included": true, "bare_ionisation_energy_eV": 4.67, "bare_electron_affinity_eV": 4.07}, "fit": "5 cells of GeTe(11-20) on 2 of Bi₂Ti₄O₁₁(201), with [1-102] along [010], in 129.1 Å² and 314 atoms; the film is strained by +0.6% and −1.0% in the plane and +0.1% along its normal", "values": {"valence_offset_eV": 3.32, "conduction_offset_eV": 0.38, "work_of_separation_J_per_m2": 0.44, "shortest_distance_across_A": 1.9, "interface_dipole_eV": -0.05, "alignment": "staggered (type II), with the lower conduction edge in Bi₂Ti₄O₁₁ and the higher valence edge in GeTe"}, "standard_errors": {"valence_offset_eV": 0.2, "conduction_offset_eV": 0.2, "interface_dipole_eV": 0.2}, "definitions": {"valence_offset_eV": "The film's valence edge less the substrate's.", "conduction_offset_eV": "The film's conduction edge less the substrate's.", "work_of_separation_J_per_m2": "The energy to part the interface into two relaxed slabs, with the film still strained.", "shortest_distance_across_A": "The shortest distance between an atom of the substrate and one of the film.", "interface_dipole_eV": "How far joining raises the film's levels against the substrate's, from where a common vacuum level puts them.", "standard_errors": "Rough allowances for tied endings, a field in a slab, charge in r²SCAN's bands or a semimetal's gap on the k-mesh. They aren't statistical, and leave out the method's own error."}, "search": ["the learned potential PET-MAD, with D3's dispersion, relaxed 32 placings, and has a work of separation of 0.61 J/m² for this one", "Bi₂Ti₄O₁₁ ends, before relaxing and in one cell of its face, in O, O₂ at 0.5 Å, BiTiO₂ at 1.0 Å, Ti₂O₂ at 1.5 Å", "GeTe ends, before relaxing and in one cell of its face, in GeTe, GeTe at 2.1 Å"], "other_endings": [], "bonding": "shortest distance across 1.90 Å (Ge–O, the film's atom first); contacts within 1.17 times their covalent radii and 0.7 Å of both atoms' shortest: Ge–O 2.3 per nm² at 1.90–1.99 Å, Te–Ti 1.5 per nm² at 3.00–3.19 Å, Te–Bi 0.8 per nm² at 3.27 Å", "structure": {"cell_A": [[-7.603, 0.0, 0.0], [-1.901, -16.979, 0.0], [0.0, 0.0, 56.0]], "symbols": "O O O Bi O Ti O Ti O Ti O Ti O Bi O O O O O O Bi O Ti O Ti O Ti O Ti O Bi O O O O O O Bi O Ti O Ti O Ti O Ti O Bi O O O O O O Bi O Ti O Ti O Ti O Ti O Bi O O O O O O Bi O Ti O Ti O Ti O Ti O Bi O O O O O O Bi O Ti O Ti O Ti O Ti O Bi O O O O O O Bi O Ti O Ti O Ti O Ti O Bi O O O O O O Bi O Ti O Ti O Ti O Ti O Bi O O O O O O Bi O Ti O Ti O Ti O Ti O Bi O O O O O O Bi O Ti O Ti O Ti O Ti O Bi O O O O O O Bi O Ti O Ti O Ti O Ti O Bi O O O O O O Bi O Ti O Ti O Ti O Ti O Bi O O O Ge Te Ge Te Ge Te Ge Te Ge Te Ge Te Ge Te Ge Te Ge Te Ge Te Ge Te Ge Te Ge Te Ge Te Ge Te Ge Te Ge Te Ge Te Ge Te Ge Te Ge Te Ge Te Ge Te Ge Te Ge Te Ge Te Ge Te Ge Te Ge Te Ge Te Ge Te Ge Te Ge Te Ge Te Ge Te Ge Te Ge Te Ge Te Ge Te Ge Te Ge Te Ge Te Ge Te Ge Te Ge Te Ge Te Ge Te Ge Te Ge Te Ge Te Ge Te Ge Te Ge Te Ge Te Ge Te", "substrate_atoms": 204, "positions_from_the_learned_potential_A": [[-4.66, -8.22, 7.15], [-4.87, -11.52, 7.49], [-2.75, -14.25, 7.71], [-3.27, -10.18, 7.94], [-4.73, -16.39, 8.04], [-2.85, -15.93, 8.31], [-4.73, -1.06, 8.24], [-6.63, -4.98, 8.89], [-6.64, -3.21, 8.38], [-6.63, -1.37, 8.62], [-4.74, -5.29, 8.59], [-4.75, -7.41, 8.64], [-6.64, -6.95, 8.79], [-5.07, -13.04, 8.92], [-4.64, -9.24, 9.43], [-2.91, -11.75, 9.61], [-2.84, -15.54, 10.05], [-6.64, -1.22, 10.4], [-6.63, -4.78, 10.74], [-4.77, -7.25, 10.96], [-4.61, -3.37, 11.45], [-2.81, -9.49, 11.43], [-4.67, -9.19, 11.34], [-4.73, -11.18, 11.56], [-2.85, -15.19, 11.84], [-2.77, -13.41, 11.8], [-2.84, -11.49, 11.76], [-4.74, -15.59, 12.07], [-6.61, -0.55, 12.18], [-4.74, -0.35, 12.22], [-6.27, -6.49, 12.26], [-6.7, -2.52, 12.6], [-4.72, -4.99, 12.81], [-4.75, -8.63, 13.18], [-2.85, -11.38, 13.59], [-2.88, -15.03, 13.97], [-6.6, -0.52, 14.18], [-5.01, -13.67, 14.51], [-4.76, -2.75, 14.59], [-6.68, -2.46, 14.61], [-6.66, -4.45, 14.75], [-4.75, -8.49, 14.99], [-4.84, -6.64, 14.99], [-4.75, -4.79, 15.0], [-2.86, -8.82, 15.23], [-2.88, -10.81, 15.37], [-4.76, -10.52, 15.39], [-3.11, -16.58, 15.47], [-2.8, -12.75, 15.81], [-4.78, -15.22, 16.02], [-6.65, -1.89, 16.39], [-4.75, -4.64, 16.8], [-4.72, -8.28, 17.18], [-2.9, -10.75, 17.39], [-6.4, -6.93, 17.72], [-4.74, -12.99, 17.8], [-2.82, -12.69, 17.82], [-2.84, -14.69, 17.96], [-6.65, -1.74, 18.2], [-4.66, -16.87, 18.2], [-4.75, -15.02, 18.2], [-4.74, -2.07, 18.44], [-4.72, -4.06, 18.58], [-6.64, -3.77, 18.6], [-4.5, -9.83, 18.68], [-4.8, -6.0, 19.01], [-6.62, -8.47, 19.22], [-2.85, -12.12, 19.6], [-4.75, -14.87, 20.01], [-6.68, -1.53, 20.38], [-4.76, -3.98, 20.59], [-5.12, -0.12, 20.98], [-6.67, -6.17, 20.95], [-4.77, -5.98, 20.96], [-4.75, -7.91, 21.14], [-2.85, -11.99, 21.38], [-2.9, -10.1, 21.36], [-6.65, -8.29, 21.35], [-4.78, -12.28, 21.74], [-4.79, -14.29, 21.76], [-2.88, -13.97, 21.81], [-6.71, -3.24, 21.69], [-4.6, -16.26, 22.25], [-4.81, -1.79, 22.48], [-4.83, -5.28, 22.77], [-6.64, -7.92, 23.15], [-2.68, -11.7, 23.55], [-4.79, -14.3, 23.74], [-5.05, -10.49, 24.08], [-2.87, -16.51, 24.48], [-4.73, -16.2, 24.25], [-6.65, -1.21, 24.57], [-4.81, -5.17, 24.53], [-4.74, -3.33, 24.83], [-4.78, -1.59, 24.36], [-6.68, -5.47, 24.95], [-6.66, -7.6, 24.92], [-4.79, -7.11, 25.1], [-2.85, -13.32, 24.98], [-2.88, -9.0, 25.87], [-4.76, -12.13, 25.36], [-5.01, -15.29, 26.0], [-8.46, -8.22, 7.15], [-8.67, -11.52, 7.49], [-6.55, -14.25, 7.71], [-7.08, -10.18, 7.94], [-8.53, -16.39, 8.04], [-6.66, -15.93, 8.31], [-0.93, -1.06, 8.24], [-2.83, -4.98, 8.89], [-2.84, -3.21, 8.38], [-2.83, -1.37, 8.62], [-0.94, -5.29, 8.59], [-0.95, -7.41, 8.64], [-2.84, -6.95, 8.79], [-8.87, -13.04, 8.92], [-8.44, -9.24, 9.43], [-6.71, -11.75, 9.61], [-6.64, -15.54, 10.05], [-2.84, -1.22, 10.4], [-2.83, -4.78, 10.74], [-0.96, -7.25, 10.96], [-0.81, -3.37, 11.45], [-6.61, -9.49, 11.43], [-8.47, -9.19, 11.34], [-8.53, -11.18, 11.56], [-6.65, -15.19, 11.84], [-6.57, -13.41, 11.8], [-6.64, -11.49, 11.76], [-8.55, -15.59, 12.07], [-2.81, -0.55, 12.18], [-0.94, -0.35, 12.22], [-2.47, -6.49, 12.26], [-2.9, -2.52, 12.6], [-0.92, -4.99, 12.81], [-8.56, -8.63, 13.18], [-6.65, -11.38, 13.59], [-6.68, -15.03, 13.97], [-2.8, -0.52, 14.18], [-8.81, -13.67, 14.51], [-0.96, -2.75, 14.59], [-2.88, -2.46, 14.61], [-2.86, -4.45, 14.75], [-0.95, -8.49, 14.99], [-1.04, -6.64, 14.99], [-0.95, -4.79, 15.0], [-6.66, -8.82, 15.23], [-6.68, -10.81, 15.37], [-8.57, -10.52, 15.39], [-6.91, -16.58, 15.47], [-6.6, -12.75, 15.81], [-8.58, -15.22, 16.02], [-2.85, -1.89, 16.39], [-0.95, -4.64, 16.8], [-8.52, -8.28, 17.18], [-6.7, -10.75, 17.39], [-2.6, -6.93, 17.72], [-8.54, -12.99, 17.8], [-6.62, -12.69, 17.82], [-6.64, -14.69, 17.96], [-2.85, -1.74, 18.2], [-8.46, -16.87, 18.2], [-8.55, -15.02, 18.2], [-0.94, -2.07, 18.44], [-0.92, -4.06, 18.58], [-2.84, -3.77, 18.6], [-8.3, -9.83, 18.68], [-1.0, -6.0, 19.01], [-2.82, -8.47, 19.22], [-6.65, -12.12, 19.6], [-8.55, -14.87, 20.01], [-2.88, -1.53, 20.38], [-0.97, -3.98, 20.59], [-1.22, -0.11, 20.85], [-2.87, -6.18, 21.03], [-0.96, -5.97, 20.96], [-0.96, -7.92, 21.15], [-6.7, -12.0, 21.36], [-6.67, -10.09, 21.46], [-2.85, -8.32, 21.33], [-8.57, -12.32, 21.57], [-8.61, -14.33, 21.82], [-6.67, -14.0, 21.8], [-2.93, -3.19, 21.7], [-8.62, -16.28, 22.2], [-0.97, -1.72, 22.43], [-0.91, -5.28, 22.77], [-2.88, -8.14, 23.19], [-6.85, -11.69, 23.65], [-8.58, -14.26, 23.76], [-8.61, -10.44, 24.26], [-6.61, -16.55, 24.13], [-8.52, -16.11, 24.46], [-2.84, -1.21, 24.53], [-0.94, -5.17, 24.53], [-0.94, -3.3, 24.77], [-0.93, -1.57, 24.26], [-2.87, -5.5, 24.83], [-2.88, -7.47, 24.83], [-0.96, -7.14, 25.02], [-6.46, -13.58, 25.11], [-6.53, -9.4, 25.34], [-8.91, -11.74, 25.96], [-8.23, -15.49, 26.0], [-7.17, -12.61, 48.59], [-4.42, -10.78, 48.85], [-3.32, -12.47, 46.97], [-5.58, -14.19, 46.78], [-7.32, -12.45, 44.51], [-4.47, -10.78, 44.59], [-3.47, -12.34, 42.51], [-5.65, -14.17, 42.52], [-7.27, -12.34, 40.42], [-4.51, -10.77, 40.43], [-3.47, -12.34, 38.33], [-5.65, -14.17, 38.34], [-7.27, -12.34, 36.24], [-4.51, -10.77, 36.25], [-3.47, -12.34, 34.15], [-5.65, -14.17, 34.16], [-7.31, -12.48, 31.94], [-4.6, -10.69, 32.24], [-3.58, -12.42, 29.95], [-5.74, -14.21, 29.87], [-7.87, -12.33, 27.53], [-4.72, -10.8, 28.09], [-4.89, -5.82, 48.59], [-2.14, -3.99, 48.85], [-1.04, -5.68, 46.97], [-3.3, -7.4, 46.78], [-5.04, -5.66, 44.51], [-2.19, -3.99, 44.59], [-1.19, -5.55, 42.51], [-3.37, -7.38, 42.52], [-4.99, -5.55, 40.42], [-2.23, -3.98, 40.43], [-1.19, -5.55, 38.33], [-3.37, -7.38, 38.34], [-4.99, -5.55, 36.24], [-2.23, -3.98, 36.25], [-1.19, -5.55, 34.15], [-3.37, -7.38, 34.16], [-5.05, -5.67, 32.14], [-2.22, -3.98, 32.13], [-1.19, -5.67, 29.83], [-3.45, -7.34, 29.78], [-5.06, -5.78, 28.07], [-2.19, -4.05, 27.87], [-2.23, -9.21, 48.59], [-7.09, -7.39, 48.85], [-5.98, -9.07, 46.97], [-8.24, -10.8, 46.78], [-2.38, -9.05, 44.51], [-7.13, -7.39, 44.59], [-6.13, -8.95, 42.51], [-8.31, -10.77, 42.52], [-2.33, -8.95, 40.42], [-7.17, -7.38, 40.43], [-6.13, -8.95, 38.33], [-8.31, -10.77, 38.34], [-2.33, -8.95, 36.24], [-7.17, -7.38, 36.25], [-6.13, -8.95, 34.15], [-8.31, -10.77, 34.16], [-2.42, -9.05, 32.08], [-7.21, -7.34, 32.19], [-6.08, -9.14, 29.86], [-8.32, -10.84, 29.9], [-2.49, -9.3, 27.68], [-7.2, -7.42, 28.01], [-4.51, -16.0, 48.59], [-1.76, -14.18, 48.85], [-8.26, -15.86, 46.97], [-1.02, -0.61, 46.78], [-4.66, -15.84, 44.51], [-1.81, -14.18, 44.59], [-8.41, -15.74, 42.51], [-1.09, -0.59, 42.52], [-4.61, -15.74, 40.42], [-1.85, -14.17, 40.43], [-8.41, -15.74, 38.33], [-1.09, -0.59, 38.34], [-4.61, -15.74, 36.24], [-1.85, -14.17, 36.25], [-8.41, -15.74, 34.15], [-1.09, -0.59, 34.16], [-4.74, -15.78, 31.99], [-1.83, -14.22, 32.07], [-8.41, -15.85, 29.84], [-1.04, -0.72, 29.99], [-4.73, -16.02, 27.68], [-2.19, -14.08, 28.15], [-7.55, -2.42, 48.59], [-4.8, -0.6, 48.85], [-3.7, -2.28, 46.97], [-5.96, -4.01, 46.78], [-7.7, -2.26, 44.51], [-4.85, -0.6, 44.59], [-3.85, -2.16, 42.51], [-6.03, -3.98, 42.52], [-7.65, -2.16, 40.42], [-4.89, -0.59, 40.43], [-3.85, -2.16, 38.33], [-6.03, -3.98, 38.34], [-7.65, -2.16, 36.24], [-4.89, -0.59, 36.25], [-3.85, -2.16, 34.15], [-6.03, -3.98, 34.16], [-7.7, -2.23, 32.13], [-4.9, -0.61, 32.07], [-3.75, -2.29, 29.62], [-6.04, -4.01, 29.91], [-7.6, -2.44, 28.12], [-4.91, -0.78, 27.66]], "relaxed_positions_A": [[-4.66, -8.22, 7.15], [-4.87, -11.52, 7.49], [-2.75, -14.25, 7.71], [-3.27, -10.18, 7.94], [-4.73, -16.39, 8.04], [-2.85, -15.93, 8.31], [-4.73, -1.06, 8.24], [-6.63, -4.98, 8.89], [-6.64, -3.21, 8.38], [-6.63, -1.37, 8.62], [-4.74, -5.29, 8.59], [-4.75, -7.41, 8.64], [-6.64, -6.95, 8.79], [-5.07, -13.04, 8.92], [-4.64, -9.24, 9.43], [-2.91, -11.75, 9.61], [-2.84, -15.54, 10.05], [-6.64, -1.22, 10.4], [-6.63, -4.78, 10.74], [-4.77, -7.25, 10.96], [-4.61, -3.37, 11.45], [-2.81, -9.49, 11.43], [-4.67, -9.19, 11.34], [-4.73, -11.18, 11.56], [-2.85, -15.19, 11.84], [-2.77, -13.41, 11.8], [-2.84, -11.49, 11.76], [-4.74, -15.59, 12.07], [-6.61, -0.55, 12.18], [-4.74, -0.35, 12.22], [-6.27, -6.49, 12.26], [-6.7, -2.52, 12.6], [-4.72, -4.99, 12.81], [-4.75, -8.63, 13.18], [-2.85, -11.38, 13.59], [-2.88, -15.03, 13.97], [-6.6, -0.52, 14.18], [-5.01, -13.67, 14.51], [-4.76, -2.75, 14.59], [-6.68, -2.46, 14.61], [-6.66, -4.45, 14.75], [-4.75, -8.49, 14.99], [-4.84, -6.64, 14.99], [-4.75, -4.79, 15.0], [-2.86, -8.82, 15.23], [-2.88, -10.81, 15.37], [-4.76, -10.52, 15.39], [-3.11, -16.58, 15.47], [-2.8, -12.75, 15.81], [-4.78, -15.22, 16.02], [-6.65, -1.89, 16.39], [-4.75, -4.64, 16.8], [-4.72, -8.28, 17.18], [-2.9, -10.75, 17.39], [-6.4, -6.93, 17.72], [-4.74, -12.99, 17.8], [-2.82, -12.69, 17.82], [-2.84, -14.69, 17.96], [-6.65, -1.74, 18.2], [-4.66, -16.87, 18.2], [-4.75, -15.02, 18.2], [-4.74, -2.07, 18.44], [-4.72, -4.06, 18.58], [-6.64, -3.77, 18.6], [-4.5, -9.83, 18.68], [-4.8, -6.0, 19.01], [-6.62, -8.47, 19.22], [-2.85, -12.12, 19.6], [-4.75, -14.87, 20.01], [-6.68, -1.53, 20.38], [-4.76, -3.97, 20.59], [-5.11, -0.13, 21.06], [-6.68, -6.19, 20.96], [-4.79, -5.99, 21.0], [-4.76, -7.91, 21.15], [-2.86, -11.97, 21.41], [-2.93, -10.09, 21.33], [-6.67, -8.27, 21.41], [-4.79, -12.27, 21.75], [-4.8, -14.28, 21.8], [-2.88, -13.95, 21.81], [-6.74, -3.21, 21.73], [-4.57, -16.25, 22.25], [-4.8, -1.82, 22.5], [-4.84, -5.27, 22.79], [-6.67, -7.96, 23.18], [-2.68, -11.68, 23.54], [-4.81, -14.31, 23.73], [-5.08, -10.5, 24.09], [-2.87, -16.5, 24.53], [-4.75, -16.17, 24.27], [-6.65, -1.2, 24.57], [-4.82, -5.19, 24.56], [-4.75, -3.34, 24.82], [-4.77, -1.58, 24.47], [-6.69, -5.48, 24.96], [-6.67, -7.61, 25.01], [-4.8, -7.12, 25.11], [-2.9, -13.28, 25.01], [-2.89, -8.98, 25.9], [-4.77, -12.15, 25.35], [-5.04, -15.29, 25.98], [-8.46, -8.22, 7.15], [-8.67, -11.52, 7.49], [-6.55, -14.25, 7.71], [-7.08, -10.18, 7.94], [-8.53, -16.39, 8.04], [-6.66, -15.93, 8.31], [-0.93, -1.06, 8.24], [-2.83, -4.98, 8.89], [-2.84, -3.21, 8.38], [-2.83, -1.37, 8.62], [-0.94, -5.29, 8.59], [-0.95, -7.41, 8.64], [-2.84, -6.95, 8.79], [-8.87, -13.04, 8.92], [-8.44, -9.24, 9.43], [-6.71, -11.75, 9.61], [-6.64, -15.54, 10.05], [-2.84, -1.22, 10.4], [-2.83, -4.78, 10.74], [-0.96, -7.25, 10.96], [-0.81, -3.37, 11.45], [-6.61, -9.49, 11.43], [-8.47, -9.19, 11.34], [-8.53, -11.18, 11.56], [-6.65, -15.19, 11.84], [-6.57, -13.41, 11.8], [-6.64, -11.49, 11.76], [-8.55, -15.59, 12.07], [-2.81, -0.55, 12.18], [-0.94, -0.35, 12.22], [-2.47, -6.49, 12.26], [-2.9, -2.52, 12.6], [-0.92, -4.99, 12.81], [-8.56, -8.63, 13.18], [-6.65, -11.38, 13.59], [-6.68, -15.03, 13.97], [-2.8, -0.52, 14.18], [-8.81, -13.67, 14.51], [-0.96, -2.75, 14.59], [-2.88, -2.46, 14.61], [-2.86, -4.45, 14.75], [-0.95, -8.49, 14.99], [-1.04, -6.64, 14.99], [-0.95, -4.79, 15.0], [-6.66, -8.82, 15.23], [-6.68, -10.81, 15.37], [-8.57, -10.52, 15.39], [-6.91, -16.58, 15.47], [-6.6, -12.75, 15.81], [-8.58, -15.22, 16.02], [-2.85, -1.89, 16.39], [-0.95, -4.64, 16.8], [-8.52, -8.28, 17.18], [-6.7, -10.75, 17.39], [-2.6, -6.93, 17.72], [-8.54, -12.99, 17.8], [-6.62, -12.69, 17.82], [-6.64, -14.69, 17.96], [-2.85, -1.74, 18.2], [-8.46, -16.87, 18.2], [-8.55, -15.02, 18.2], [-0.94, -2.07, 18.44], [-0.92, -4.06, 18.58], [-2.84, -3.77, 18.6], [-8.3, -9.83, 18.68], [-1.0, -6.0, 19.01], [-2.82, -8.47, 19.22], [-6.65, -12.12, 19.6], [-8.55, -14.87, 20.01], [-2.88, -1.53, 20.38], [-0.95, -3.99, 20.59], [-1.21, -0.1, 20.87], [-2.88, -6.19, 21.03], [-0.98, -5.97, 21.0], [-0.97, -7.92, 21.16], [-6.71, -11.98, 21.39], [-6.68, -10.09, 21.42], [-2.86, -8.3, 21.36], [-8.57, -12.32, 21.55], [-8.61, -14.29, 21.83], [-6.67, -14.0, 21.79], [-2.99, -3.15, 21.74], [-8.67, -16.28, 22.2], [-0.95, -1.71, 22.44], [-0.92, -5.29, 22.79], [-2.89, -8.17, 23.21], [-6.88, -11.66, 23.62], [-8.57, -14.26, 23.74], [-8.62, -10.43, 24.29], [-6.61, -16.56, 24.04], [-8.52, -16.11, 24.42], [-2.83, -1.21, 24.53], [-0.95, -5.18, 24.56], [-0.93, -3.3, 24.72], [-0.93, -1.55, 24.29], [-2.89, -5.51, 24.83], [-2.88, -7.48, 24.86], [-0.97, -7.14, 25.04], [-6.55, -13.62, 25.21], [-6.54, -9.42, 25.36], [-8.91, -11.76, 25.94], [-8.11, -15.46, 25.94], [-7.2, -12.62, 48.51], [-4.45, -10.79, 48.77], [-3.35, -12.48, 46.88], [-5.61, -14.2, 46.7], [-7.35, -12.46, 44.42], [-4.5, -10.79, 44.51], [-3.5, -12.36, 42.43], [-5.68, -14.18, 42.44], [-7.3, -12.36, 40.34], [-4.54, -10.79, 40.35], [-3.5, -12.36, 38.25], [-5.68, -14.18, 38.26], [-7.3, -12.36, 36.16], [-4.54, -10.79, 36.17], [-3.5, -12.36, 34.07], [-5.68, -14.18, 34.08], [-7.31, -12.47, 31.94], [-4.58, -10.73, 32.12], [-3.57, -12.46, 29.91], [-5.75, -14.26, 29.77], [-7.9, -12.36, 27.56], [-4.69, -10.82, 28.06], [-4.92, -5.83, 48.51], [-2.17, -4.0, 48.77], [-1.07, -5.69, 46.88], [-3.33, -7.41, 46.7], [-5.07, -5.67, 44.42], [-2.22, -4.0, 44.51], [-1.22, -5.56, 42.43], [-3.4, -7.39, 42.44], [-5.02, -5.56, 40.34], [-2.26, -3.99, 40.35], [-1.22, -5.56, 38.25], [-3.4, -7.39, 38.26], [-5.02, -5.56, 36.16], [-2.26, -3.99, 36.17], [-1.22, -5.56, 34.07], [-3.4, -7.39, 34.08], [-5.07, -5.68, 32.13], [-2.26, -4.01, 32.02], [-1.17, -5.63, 29.82], [-3.43, -7.35, 29.71], [-5.03, -5.76, 28.04], [-2.12, -4.06, 27.82], [-2.26, -9.22, 48.51], [-7.11, -7.4, 48.77], [-6.01, -9.08, 46.88], [-8.27, -10.81, 46.7], [-2.41, -9.06, 44.42], [-7.16, -7.4, 44.51], [-6.16, -8.96, 42.43], [-8.34, -10.79, 42.44], [-2.36, -8.96, 40.34], [-7.2, -7.39, 40.35], [-6.16, -8.96, 38.25], [-8.34, -10.79, 38.26], [-2.36, -8.96, 36.16], [-7.2, -7.39, 36.17], [-6.16, -8.96, 34.07], [-8.34, -10.79, 34.08], [-2.44, -9.03, 32.05], [-7.22, -7.36, 32.08], [-6.05, -9.15, 29.82], [-8.33, -10.84, 29.85], [-2.48, -9.3, 27.73], [-7.14, -7.41, 27.96], [-4.54, -16.02, 48.51], [-1.79, -14.19, 48.77], [-8.29, -15.88, 46.88], [-1.05, -0.62, 46.7], [-4.69, -15.86, 44.42], [-1.84, -14.19, 44.51], [-8.44, -15.75, 42.43], [-1.12, -0.6, 42.44], [-4.64, -15.75, 40.34], [-1.88, -14.18, 40.35], [-8.44, -15.75, 38.25], [-1.12, -0.6, 38.26], [-4.64, -15.75, 36.16], [-1.88, -14.18, 36.17], [-8.44, -15.75, 34.07], [-1.12, -0.6, 34.08], [-4.75, -15.8, 31.93], [-1.84, -14.23, 31.98], [-8.42, -15.87, 29.88], [-1.04, -0.73, 29.95], [-4.7, -16.03, 27.71], [-2.2, -14.14, 28.09], [-7.58, -2.43, 48.51], [-4.83, -0.61, 48.77], [-3.73, -2.29, 46.88], [-5.99, -4.02, 46.7], [-7.73, -2.27, 44.42], [-4.88, -0.61, 44.51], [-3.88, -2.17, 42.43], [-6.06, -3.99, 42.44], [-7.68, -2.17, 40.34], [-4.92, -0.6, 40.35], [-3.88, -2.17, 38.25], [-6.06, -3.99, 38.26], [-7.68, -2.17, 36.16], [-4.92, -0.6, 36.17], [-3.88, -2.17, 34.07], [-6.06, -3.99, 34.08], [-7.72, -2.25, 32.09], [-4.9, -0.64, 31.93], [-3.72, -2.32, 29.59], [-6.02, -4.01, 29.89], [-7.57, -2.43, 28.09], [-4.85, -0.83, 27.57]], "largest_force_eV_per_A": 0.063}, "notes_on_the_results": {"warnings": ["In r²SCAN's narrower gaps the two crystals' bands overlap, so charge that passes between them may make the offsets too small.", "The crystals have begun to react or mix, and the values include that. These atoms have lost at least half of their shortest bonds to their own crystal, and are bonded to the other: 1 O of Bi₂Ti₄O₁₁ (from Bi to Ge).", "The comparison with measurements had no search of the whole zone, and took every spin–orbit shift from r²SCAN, so it doesn't test how the edges of Bi₂Ti₄O₁₁ and GeTe are found here."]}, "run_times": ["structure search with the learned potential PET-MAD and D3 (314 atoms): 953 s on 16 vCPUs (AMD EPYC).", "r²SCAN+rVV10 potentials and edges of a bulk crystal in our DFT code, 2 runs (2 to 34 atoms): 11 to 15 s each on 16 vCPUs (AMD EPYC).", "HSE06 band edges of a bulk crystal in our DFT code (34 atoms): 14 s on 60 vCPUs (AMD EPYC).", "HSE06 band edges of a bulk crystal in our DFT code (2 atoms): 11 s on 16 vCPUs (AMD EPYC).", "r²SCAN+rVV10 relaxation of a slab in our DFT code, 3 runs (110 to 314 atoms): 527 to 2,139 s each on 16 vCPUs (AMD EPYC).", "r²SCAN+rVV10 single point of a slab in our DFT code (314 atoms): 683 s on 60 vCPUs (AMD EPYC).", "r²SCAN+rVV10 single point of a slab in our DFT code, 2 runs (110 to 204 atoms): 124 to 255 s each on 16 vCPUs (AMD EPYC, Intel Xeon).", "HSE06 band edges of Bi₂Ti₄O₁₁, at listed points and over the zone, in our DFT code (34 atoms): 39 s on 16 vCPUs (AMD EPYC).", "HSE06 band edges of Bi₂Ti₄O₁₁ over the zone, without and with spin–orbit coupling, each started from r²SCAN, in our DFT code (34 atoms): 3,429 s on 16 vCPUs (Intel Xeon).", "HSE06 band edges of GeTe, at listed points and over the zone, in our DFT code (2 atoms): 11 s on 16 vCPUs (AMD EPYC).", "HSE06 band edges of GeTe over the zone, without and with spin–orbit coupling, each started from r²SCAN, in our DFT code (2 atoms): 110 s on 16 vCPUs (Intel Xeon)."]}